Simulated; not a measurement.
{"formula": "CuMn4InSe8", "space_group": "F-43m", "property": "magnetocrystalline anisotropy and orbital moments", "method": {"name": "r²SCAN with spin–orbit coupling, by second variation with a local stand-in for r²SCAN's exchange–correlation kernel in the spins' response", "program": "dft", "known_error": "We haven't tested its orbital moments against measurements."}, "notes": ["Orbital moments are means over a site's atoms, within atomic spheres, in second variation, and positive where parallel to the atom's spin.", "The finest k-mesh has 125 points, with 172 empty bands and a smearing of 0.1 eV.", "An element's sites are numbered as they come in the structure.", "The remaining notes are on the crystal's structure and ground state.", "Without a U, r²SCAN can turn an insulating sulfide or selenide with moments into a metal, as r²SCAN did GaV₄S₈ in our tests, though most such metals had no gap in HSE06 either.", "r²SCAN can give a metal moments that are too large, or that the real one lacks, and can choose the wrong order."], "caution": "The crystal's structure or ground state is in some doubt; see the notes after the results.", "values": {"anisotropy_constant_MJ_per_m3": null, "spin_magnetisation_T": 0.6, "orbital_moments_μB": {"spins along a": {"Cu": 0.011, "Mn": 0.015, "Se1": 0.006, "Se2": 0.011}}}, "structure": {"cell": {"a": 10.756}, "sites": [["Cu", "4a", 0, 0, 0], ["In", "4c", 0.25, 0.25, 0.25], ["Mn", "16e", 0.6301, 0.6301, 0.6301], ["Se", "16e", 0.3881, 0.3881, 0.3881], ["Se", "16e", 0.8698, 0.8698, 0.8698]], "relaxed_in": "r²SCAN", "starting_structure": "a guess, made by putting other elements into a known structure and scaling its cell"}, "ground_state": {"method": "r²SCAN", "program": "dft", "energy_above_hull_meV_per_atom": 21, "magnetic_order": "ferromagnetic"}, "notes_on_the_results": {"notes": ["Spin–orbit coupling is added to the collinear state by second variation. In r²SCAN the spin moments within atomic spheres are Cu −0.17, In 0.04, Mn 4.00, Se1 −0.06, Se2 −0.12 μB.", "The crystal and its order are cubic, so to second order in the coupling no direction is favoured. The fourth-order constant that is left isn't calculated. In a metal it is usually some hundredths of a MJ/m³, but can be much more where an atom has a large orbital moment.", "The remaining notes are on the crystal's structure and ground state.", "The Mn ions lie on a symmetry axis and, by a rough count from the net moment, may have their d level partly filled, and no run started from a Jahn–Teller distortion that alternates from ion to ion. So r²SCAN could have missed a gap that needs such a distortion, or an order of the orbitals or charges."]}, "run_times": {"this_property": ["r²SCAN single point with force-theorem magnetic anisotropy (14 atoms, 5×5×5 k-mesh, spin-polarised): 2.1 min on 4 vCPUs (AMD EPYC)."]}}